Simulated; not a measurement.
{"capacitor": "A film of polar (Pca2₁) Hf₀.₅Zr₀.₅O₂ (001), 8 cation planes thick, at the polar bulk's lattice, between Pt(111) electrodes, polarised upwards, with one O moved from the film's outermost layer into the electrode at the top face", "model": "It's a periodic stack at 0 K, which starts as one domain with abrupt, coherent interfaces, though the search may move their outermost anions. One slab of the electrode joins the film's top to the next image's bottom, which shorts the capacitor. The cell's area is 52.8 Å², each plane has 4 of the film's cations, and the electrodes are strained onto it. The alloy is one ordered arrangement, with the same composition in every layer, so its gap can differ from a random alloy's. Unless a change is named, the film starts stoichiometric, with each face ending in half of a plane of O, one for each outermost cation. Polarisation is counted from the cubic fluorite's, with every O kept between its two planes of cations.", "method": "Plane-wave PAW DFT in VASP 6.6.1 at 520 eV, with 4 irreducible k-points, Gaussian smearing of 0.15 eV and no spin. For each face the learned potential PET-MAD proposed structures, from a basin-hopping search of the registry and the outermost atoms' places, at one orientation of the electrode. Where it found several low ones, they were ranked by three DFT steps each, in a film of 6 cation planes whose middle was held as in the bulk. The whole stack's atoms and its third cell vector were then relaxed in r²SCAN+rVV10, with PET-MAD proposing the steps. Every other method is a single point on that structure. In that relaxed stack PET-MAD tried 12 anions to take and 24 places for the atom. After three DFT steps its best starts had 0.00 eV, 0.15 eV and 0.00 eV over the one that was relaxed in r²SCAN+rVV10, as a neutral cell. The defect repeats every 53 Å² (1.9×10¹⁴ cm⁻²), with its nearest image 7.3 Å away. A defect can trade electrons with the electrodes, and a charged one is then a sheet of charge, which can cost more than a dilute one would. No atom enters or leaves the cell. Where atoms took each other's sites, the defect is given where it ended. The emptied site is carried with the cation planes beside it. The bands' shifts are those of the electrostatic potential at the cations. A barrier is the distance from the Fermi level to the film's band edge, extrapolated to its outermost cations along the straight line of the electrostatic potential at its middle's atoms, whose slope is the field. In a polar (001) fluorite that line is fitted with a tail from each face, which falls to 31% a plane, so its field is the one that the middle would have without the faces' distortions. r²SCAN+rVV10's edges are those of a crystal that repeats the film's middle, on a Γ-centred mesh and without spin–orbit coupling. A layer's offset is null where it lacks a fifth or more of the bulk's anions. The outermost layer has the O on both sides of the outermost cations.", "known_errors": "Against measurements of which electrode takes more oxygen from Hf₀.₅Zr₀.₅O₂, three of four pairs are in the right order, which just misses our mark. TiN rightly comes before RuO₂, Mo and Pt, but W wrongly comes after Pt, by 0.3 eV (9%). Faces of nearly the same energy can have very different barriers, and the search can miss a lower one. Between HfO₂, Hf₀.₅Zr₀.₅O₂ and ZrO₂ on one electrode, beyond the usual shift between those films, 30% of the barriers differed by over 0.25 eV (14% of their mean), and the worst by 2.5 eV, which can reverse the change on switching. So such a difference may come from the face that was found, and not from the film or electrode.", "numerical_checks": "The relaxation took 6 DFT points, and left a largest force of 0.020 eV/Å. A single point with spin ended with no moment over 0.05 µB.", "doubts": ["The electrode is strained by up to 5.7%.", "Some of these results are doubtful; see the notes after them."], "the_film's_bulk": {"lattice": "stress-free", "atoms_in_its_cell": 12, "that_cell's_r²SCAN+rVV10_edges_A": [5.245, 5.035, 5.057], "angles_deg": [90.0, 90.0, 90.0], "gaps_eV": {"r²SCAN+rVV10": 4.59, "PBEsol": 4.03, "LDA": 3.97, "RPBE": 4.14, "TASK": 5.33, "HSE06": 5.75}, "the_polar_phase's_r²SCAN+rVV10_polarisation_across_the_film_uC_per_cm2": 54.7, "its_PBEsol_optical_permittivity": 5.22}, "the_electrodes": {"crystal": "fcc Pt", "face": "Pt(111)", "r²SCAN+rVV10_bulk_a_b_c_A": [3.935, 3.935, 3.935], "principal_strains_to_fit_the_film_percent": [4.5, -5.7], "atomic_planes": 5, "atoms_in_its_first_plane": {"Pt": 8}}, "energy_to_make_it_eV": {"r²SCAN+rVV10": 3.9, "PBEsol": 3.73, "LDA": 3.69, "RPBE": 3.75, "the_methods_agree_in_sign": "yes", "PBEsol_on_a_finer_k-mesh": 3.69}, "without_the_defect": {"outcome": "It stays polar, with 107% of the bulk's polarisation across its middle.", "r²SCAN+rVV10_barriers_at_the_bottom_and_top_eV": {"for_electrons": [2.69, 3.08], "for_holes": [1.91, 1.52]}, "r²SCAN+rVV10_upward_field_MV_per_cm": 2.2}, "r²SCAN+rVV10_surroundings": {"the_emptied_site": {"height_above_the_bottom_cation_plane_A": 17.83, "its_nearest_atoms_before_A": "Zr 2.02; Hf 2.05; Pt 2.19; O 2.67; O 2.71; O 2.73; O 2.82; O 2.82", "and_after_A": "Pt 1.84; Zr 2.07; Hf 2.09; O 2.49; O 2.63; O 2.70; O 2.79; O 2.84"}, "the_moved_or_added_atom": {"height_above_the_bottom_cation_plane_A": 21.6, "its_nearest_atoms_A": "Pt 1.95; Pt 2.02; Pt 2.04; Pt 2.07", "Bader_charge_e": -0.81, "depth_past_the_electrode's_first_plane_of_metal_A": 1.75}, "electrons_that_the_electrode's_own_atoms_gain_at_the_bottom_and_top_by_Bader": [0.07, -0.03], "cation_planes_from_the_bottom": {"height_A": [0.0, 2.51, 5.05, 7.57, 10.1, 12.62, 15.12, 17.6], "cations'_offset_above_their_layer's_anions_A": [null, 0.28, 0.29, 0.29, 0.29, 0.3, 0.31, null], "that_offset_in_the_bulk_A": [0.29, 0.29, 0.29, 0.29, 0.29, 0.29, 0.29, 0.29], "states_at_the_Fermi_level_per_eV_and_cation": [0.03, 0.0021, 0.00017, 1.3e-05, 2.2e-05, 0.00033, 0.0044, 0.052], "cations'_mean_Bader_charge_e": [2.62, 2.67, 2.67, 2.67, 2.67, 2.68, 2.67, 2.44], "that_offset_without_the_defect_A": [null, 0.3, 0.31, 0.31, 0.31, 0.32, 0.33, null], "the_defect's_shift_of_the_bands_against_the_Fermi_level_eV": [-0.1, -0.16, -0.23, -0.3, -0.37, -0.42, -0.43, -0.32]}}, "r²SCAN+rVV10_structure": {"formula": "O64Zr16Hf16Pt40", "cell_A": [[5.247, 5.035, 0.0], [-5.244, 5.035, 0.0], [-1.2, -1.445, 32.487]], "only_these_atoms_are_printed": "those within 4.5 Å of the defect", "the_emptied_site_x_y_z_A": [-3.16, 6.56, 17.83], "atoms_x_y_z_A": "Zr -2.73 7.40 15.07; Hf -0.17 4.73 15.13; Hf -0.14 9.73 15.16; O 0.62 6.52 15.59; O -2.01 5.58 15.68; O 0.75 1.42 15.75; O -1.26 3.25 16.46; O 1.35 3.73 16.46; O -1.27 8.27 16.47; O -3.90 3.77 16.48; Hf 0.19 2.37 17.55; Zr 2.81 4.68 17.60; Zr -2.39 4.65 17.62; Hf 0.23 7.39 17.62; O 4.70 5.52 17.69; O -0.55 5.56 17.79; Pt -3.13 6.22 19.64; Pt -0.46 0.69 19.69; Pt 1.27 3.66 19.80; Pt -1.37 3.21 19.83; Pt 1.27 8.73 19.90; Pt -1.37 8.24 19.91; Pt -0.57 5.68 19.95; Pt 2.10 6.22 20.02; O -0.15 0.95 21.60; Pt 1.26 5.18 22.34; Pt -0.05 7.59 22.36; Pt -0.05 2.88 22.37; Pt -1.35 5.17 22.38; Pt 2.53 2.47 22.38; Pt 2.59 7.55 22.40; Pt -3.91 4.96 22.55; Pt 3.79 4.89 22.68; Pt -0.01 4.14 24.74; Pt 1.26 1.58 24.75; Pt -1.33 1.60 24.75; Pt -0.02 9.08 24.85"}, "notes_on_the_results": {"doubts": ["In the capacitor that it's compared with, the top electrode's plane 1, counted from the film, rearranged, with atoms 0.4 Å (rms) from its crystal's sites.", "At one face or both, the electrode's atoms moved by a median of up to 0.4 Å against the film, so the energy includes its sliding or rearranging."]}, "run_times": ["r²SCAN+rVV10 relaxation of the film's bulk crystal in VASP (12 atoms): 974 s on 32 vCPUs (AMD EPYC).", "r²SCAN+rVV10, PBEsol, LDA, RPBE, TASK band edges of the film's bulk crystal in VASP (12 atoms): 110 s on 32 vCPUs (AMD EPYC).", "HSE06 band edges of the film's bulk crystal in VASP (12 atoms): 2,856 s on 32 vCPUs (AMD EPYC).", "r²SCAN+rVV10 Berry phases and PBEsol optical permittivity of the film's bulk crystal in VASP (12 atoms): 1,084 s on 32 vCPUs (AMD EPYC).", "r²SCAN+rVV10 relaxation of an electrode's bulk crystal in VASP (4 atoms): 309 s on 16 vCPUs (AMD EPYC).", "search for an interface's structure with the learned potential PET-MAD, 2 runs (88 atoms): 352 to 497 s each on 32 vCPUs (AMD EPYC, Intel Xeon).", "first relaxation of a capacitor with the learned potential PET-MAD, 5 runs (112 to 136 atoms): 18 to 27 s each on 8 vCPUs (AMD EPYC, Intel Xeon).", "r²SCAN+rVV10 relaxation of a capacitor in VASP, with steps from PET-MAD, 10 runs (112 to 136 atoms): 2,107 to 6,107 s each on 32 vCPUs (AMD EPYC, Intel Xeon).", "search for a defect's site with the learned potential PET-MAD, 2 runs (136 atoms): 233 to 311 s each on 32 vCPUs (AMD EPYC, Intel Xeon).", "r²SCAN+rVV10 single point of a capacitor in VASP, with Bader charges by critic2, 2 runs (136 atoms): 1,048 to 1,418 s each on 32 vCPUs (AMD EPYC, Intel Xeon).", "PBEsol, LDA, RPBE single points of a capacitor in VASP, 2 runs (136 atoms): 1,651 to 2,129 s each on 32 vCPUs (AMD EPYC).", "PBEsol single point of a capacitor in VASP, 2 runs (136 atoms): 870 to 1,339 s each on 32 vCPUs (AMD EPYC, Intel Xeon).", "r²SCAN+rVV10 single point of a capacitor with spin in VASP, 2 runs (136 atoms): 2,419 to 4,250 s each on 32 vCPUs (AMD EPYC, Intel Xeon).", "TASK single point of a capacitor in VASP (136 atoms): 1,150 s on 32 vCPUs (Intel Xeon).", "r²SCAN+rVV10 band edges and Berry phase of a crystal that repeats the film's middle in VASP (12 atoms): 83 s on 32 vCPUs (AMD EPYC)."]}